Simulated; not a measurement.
{"material": "Fm-3m Pd(111) on R-3m RbErS₂(10-14)", "family": "metals on semiconductors and insulators", "design": {"substrate": "RbErS2", "film": "Pd", "fit": 1}, "method": "One abrupt interface between two stoichiometric slabs in vacuum, at 0 K, with the film strained to the substrate. Indices are on the axes of each space group's standard setting. Each crystal was relaxed beforehand in r²SCAN+rVV10 in VASP. The learned potential PET-MAD ranked its faces and endings, and with D3 chose the arrangement, and but for magnetic metals and some other magnets set the film's thinning and inner displacements and each slab's far face, which DFT holds as they are. r²SCAN+rVV10 in our DFT code (PAW, 480 eV, dipole correction) relaxed up to 6 Å on each side of the interface, and the same atoms of each slab alone, for up to three pairs of endings. The values are those of the pair with the highest work of separation less the cost of its two cuts, which is the potential's less what the bare slabs gain in DFT. Band edges are those of the unstrained bulk crystals in HSE06, plus any spin–orbit shift from r²SCAN in VASP, lined up by the atoms' potentials in each slab's middle, and followed to the interface along any field there.", "check_against_measurements": {"summary": "The barriers were compared with published measurements on 249 pairs, whatever face was measured and with a pair's two barriers related by its measured gap, and were 0.45 eV off for electrons and 0.53 for holes (root mean square), with the largest misses on wide gaps. Their differences between two substrates under one metal beat predicting none, though for electrons only narrowly without the gaps of over 5 eV, but those between two metals on one substrate didn't: they were 0.44 eV off against 0.38, though 70% of those measured at 0.2 eV or more had the right sign. The works were compared with those of 62 pairs, mostly from liquid drops on ceramics or glass and then raised by 28% (the median by which the solid metals' calculated surface energies exceed their liquids' measured surface tensions), and were 0.76 J/m² too high on average, most of all on nitrides, SiC and diamond, and their differences were worse than predicting none (1.04 against 0.54 J/m²). The dipole is unchecked. Where two metals' barriers were calculated to differ by 0.65 eV or more, the measured difference was typically a third of that, so a ranking of metals is the calculation's, and may not hold in real contacts. The 25 electron barriers that were calculated at 0.6 eV or less, with 1.5 eV or more for holes, were 0.5 eV too low on average. About a fifth of the library was added after this comparison: most of its magnets, ordered alloys and semimetals, every crystal of over 24 atoms, and those with Pr, Nd or a noble gas. Eleven electron barriers with those metals, seven of them Cr's, were then 0.77 eV off, or 0.43 without Cr on BN, which was 2.2 eV too low. Three more were stopped unfinished.", "properties": {"electron barrier": {"bar": "missed, with an error in a change of substrate of 0.63 eV, against a bar of 0.40 and 1.31 for predicting no change", "least_change_taken_as_resolved": "0.65 eV"}, "hole barrier": {"bar": "missed, with an error in a change of substrate of 0.80 eV, against a bar of 0.40 and 1.71 for predicting no change", "least_change_taken_as_resolved": "0.8 eV"}}, "failed": {"a barrier's change between two metals on one substrate": "an error of 0.44 eV, against a bar of 0.40 and 0.38 for predicting no change", "work of separation": "an error in a change of 1.04 J/m², against a bar of 0.45 and 0.54 for predicting no change"}}, "known_limit": "Against measurements of liquid metals on crystals with a gap, this method's works of separation did worse than predicting no change. They are those of ideal, clean faces, and can be many times the measured ones, above all on diamond, SiC and nitrides. Where our DFT code holds a lanthanide's 4f shell in the core, it uses pslibrary's PAW files with an added f projector. That projector was set by agreement with VASP, so a repeat in VASP isn't wholly independent.", "warnings": ["The 4f electrons of Er are held in the core, as for a trivalent atom, by pslibrary's PAW files with an added f projector that was set by agreement with VASP.", "Nothing tests how far the two crystals would react in time, or whether this interface could be grown. Other faces, endings or oxygen contents can give very different values."], "substrate": {"formula": "RbErS2", "space_group": "R-3m", "lattice_lengths_A": [3.999, 3.999, 22.825], "face": "(10-14)", "cells_in_the_ending": 1, "outer_planes_before_relaxing": "RbErS, S at 0.5 Å, RbErS at 3.1 Å", "on_the_relaxed_bare_face": "each element's outermost atom lies at a depth of 0.0 Å for Rb, 0.1 Å for S and 0.5 Å for Er", "hse06_gap_eV": 3.16, "r2scan_rvv10_gap_without_spin_orbit_coupling_eV": 2.63, "spin_orbit_coupling_included": true, "bare_ionisation_energy_eV": 5.13, "bare_electron_affinity_eV": 1.96}, "film": {"formula": "Pd", "space_group": "Fm-3m", "lattice_lengths_A": [3.897, 3.897, 3.897], "face": "(111)", "cells_in_the_ending": 1, "outer_planes_before_relaxing": "Pd, Pd at 2.3 Å", "note": "The lattice lengths are the unstrained crystal's, and the bare levels the strained film's.", "bare_work_function_eV": 5.3}, "fit": "16 cells of Pd(111) on 3 of RbErS₂(10-14), with [2-1-1] along [3-2-1-1], in 106.8 Å² and 180 atoms; the film is strained by +2.2% and −0.7% in the plane and −0.5% along its normal", "values": {"electron_barrier_eV": 1.28, "hole_barrier_eV": 1.88, "work_of_separation_J_per_m2": 1.44, "shortest_distance_across_A": 2.39, "interface_dipole_eV": 2.06}, "standard_errors": {}, "definitions": {"electron_barrier_eV": "The substrate's conduction edge less the Fermi level.", "hole_barrier_eV": "The Fermi level less the substrate's valence edge.", "work_of_separation_J_per_m2": "The energy to part the interface into two relaxed slabs, with the film still strained.", "shortest_distance_across_A": "The shortest distance between an atom of the substrate and one of the film.", "interface_dipole_eV": "How far joining raises the film's levels against the substrate's, from where a common vacuum level puts them."}, "search": ["the learned potential PET-MAD, with D3's dispersion, relaxed 32 placings, and has a work of separation of 1.49 J/m² for this one", "RbErS₂ ends, before relaxing and in one cell of its face, in RbErS, S at 0.5 Å, RbErS at 3.1 Å", "the potential has no spin, and was given Y in place of Er"], "other_endings": [], "bonding": "shortest distance across 2.39 Å (Pd–S, the film's atom first); contacts within 1.17 times their covalent radii and 0.7 Å of both atoms' shortest: Pd–S 8.4 per nm² at 2.39–2.83 Å, Pd–Er 7.5 per nm² at 2.64–3.25 Å, Pd–Rb 4.7 per nm² at 2.90–3.47 Å", "structure": {"cell_A": [[3.999, 8.9, 0.0], [-7.999, 8.9, 0.0], [0.0, 0.0, 44.8]], "symbols": "S Rb Er S S Rb Er S S Rb Er S S Rb Er S S Rb Er S S Rb Er S S Rb Er S S Rb Er S S Rb Er S S Rb Er S S Rb Er S S Rb Er S S Rb Er S S Rb Er S S Rb Er S S Rb Er S S Rb Er S S Rb Er S S Rb Er S S Rb Er S S Rb Er S Pd Pd Pd Pd Pd Pd Pd Pd Pd Pd Pd Pd Pd Pd Pd Pd Pd Pd Pd Pd Pd Pd Pd Pd Pd Pd Pd Pd Pd Pd Pd Pd Pd Pd Pd Pd Pd Pd Pd Pd Pd Pd Pd Pd Pd Pd Pd Pd Pd Pd Pd Pd Pd Pd Pd Pd Pd Pd Pd Pd Pd Pd Pd Pd Pd Pd Pd Pd Pd Pd Pd Pd Pd Pd Pd Pd Pd Pd Pd Pd Pd Pd Pd Pd Pd Pd Pd Pd Pd Pd Pd Pd Pd Pd Pd Pd", "substrate_atoms": 84, "positions_from_the_learned_potential_A": [[-2.0, 9.52, 6.57], [-3.99, 6.87, 6.53], [-0.0, 11.25, 7.02], [-2.0, 13.17, 7.0], [-4.0, 11.35, 9.66], [-6.0, 8.73, 9.76], [-2.0, 13.26, 9.77], [-4.0, 6.2, 9.98], [-2.0, 13.21, 12.56], [-0.0, 10.61, 12.78], [-4.0, 6.16, 12.78], [-6.0, 8.01, 13.01], [-4.0, 15.01, 15.52], [-2.0, 12.41, 15.74], [-6.0, 7.96, 15.74], [-0.0, 9.81, 15.97], [-6.0, 7.91, 18.48], [-4.0, 5.31, 18.71], [-0.0, 9.76, 18.71], [-2.0, 11.6, 18.93], [-3.99, 9.7, 21.44], [-5.99, 7.1, 21.73], [-2.0, 11.56, 21.72], [-3.99, 4.53, 21.93], [-1.99, 11.45, 24.52], [-4.0, 8.88, 24.47], [-4.01, 13.34, 24.75], [-2.03, 15.22, 24.98], [-6.0, 9.52, 6.57], [-3.99, 15.77, 6.53], [-4.0, 11.25, 7.02], [-6.0, 13.17, 7.0], [0.0, 2.45, 9.66], [2.0, 8.73, 9.76], [-6.0, 13.26, 9.77], [-4.0, 15.1, 9.98], [-6.0, 13.21, 12.56], [-4.0, 10.61, 12.78], [-4.0, 15.06, 12.78], [2.0, 8.01, 13.01], [0.0, 6.11, 15.52], [-6.0, 12.41, 15.74], [2.0, 7.96, 15.74], [-4.0, 9.81, 15.97], [2.0, 7.91, 18.48], [-4.0, 14.21, 18.71], [-4.0, 9.76, 18.71], [-6.0, 11.6, 18.93], [0.0, 0.79, 21.44], [2.0, 7.11, 21.75], [-6.0, 11.55, 21.71], [-4.01, 13.43, 21.95], [-5.99, 11.43, 24.5], [-4.0, 17.78, 24.47], [-0.0, 4.38, 24.76], [1.99, 6.34, 25.1], [2.0, 9.52, 6.57], [0.01, 6.87, 6.53], [-0.0, 2.35, 7.02], [-2.0, 4.27, 7.0], [0.0, 11.35, 9.66], [-2.0, 8.73, 9.76], [-2.0, 4.36, 9.77], [-0.0, 6.2, 9.98], [-2.0, 4.31, 12.56], [-0.0, 1.71, 12.78], [-0.0, 6.16, 12.78], [-2.0, 8.01, 13.01], [-4.0, 6.11, 15.52], [-2.0, 3.51, 15.74], [-2.0, 7.96, 15.74], [-0.0, 0.91, 15.97], [-2.0, 7.91, 18.48], [-0.0, 5.31, 18.71], [-0.0, 0.86, 18.71], [-2.0, 2.7, 18.93], [-0.01, 9.69, 21.44], [-2.0, 7.1, 21.74], [-2.0, 2.64, 21.72], [-0.01, 4.52, 21.98], [-2.04, 2.5, 24.53], [-0.06, 8.86, 24.44], [-0.02, 13.31, 24.71], [-2.02, 6.3, 25.15], [-2.86, 14.38, 38.27], [-6.19, 6.95, 36.04], [-5.53, 8.42, 33.83], [-2.87, 14.32, 31.62], [-2.25, 15.77, 29.41], [-3.82, 15.56, 27.12], [-4.86, 9.93, 38.27], [-4.19, 11.4, 36.04], [-3.53, 12.87, 33.83], [-4.88, 9.86, 31.62], [-4.26, 11.3, 29.43], [-5.85, 11.12, 26.93], [-2.61, 11.6, 38.27], [-1.94, 13.07, 36.04], [-1.28, 14.54, 33.83], [-2.62, 11.54, 31.62], [-1.94, 12.99, 29.39], [-3.57, 12.75, 27.3], [-0.36, 13.27, 38.27], [-3.69, 5.84, 36.04], [-3.03, 7.31, 33.83], [-0.37, 13.2, 31.61], [-3.74, 5.75, 29.4], [-1.35, 14.46, 27.12], [-4.61, 7.15, 38.27], [-3.94, 8.62, 36.04], [-3.28, 10.09, 33.83], [-4.63, 7.09, 31.61], [-3.96, 8.51, 29.38], [-5.62, 8.34, 27.18], [-2.36, 8.82, 38.27], [-1.69, 10.29, 36.04], [-1.03, 11.76, 33.83], [-2.38, 8.77, 31.63], [-1.73, 10.24, 29.42], [-3.35, 10.03, 27.23], [-0.11, 10.48, 38.27], [0.56, 11.95, 36.04], [-2.78, 4.53, 33.83], [-0.11, 10.43, 31.58], [0.5, 11.84, 29.29], [-1.12, 11.64, 26.94], [-2.11, 6.03, 38.27], [-1.44, 7.5, 36.04], [-0.78, 8.98, 33.83], [-2.13, 5.98, 31.62], [-1.48, 7.43, 29.44], [-3.09, 7.23, 27.12], [0.14, 7.7, 38.27], [0.81, 9.17, 36.04], [1.47, 10.65, 33.83], [0.13, 7.66, 31.6], [0.84, 9.11, 29.29], [-0.88, 8.91, 27.28], [2.39, 9.37, 38.27], [-0.94, 1.94, 36.04], [-0.28, 3.41, 33.83], [2.37, 9.31, 31.62], [-1.0, 1.88, 29.45], [1.45, 10.62, 26.9], [-1.86, 3.25, 38.27], [-1.19, 4.72, 36.04], [-0.53, 6.2, 33.83], [-1.89, 3.2, 31.61], [-1.22, 4.66, 29.43], [-2.82, 4.43, 27.2], [0.39, 4.92, 38.27], [1.06, 6.39, 36.04], [1.72, 7.86, 33.83], [0.38, 4.87, 31.61], [1.0, 6.32, 29.35], [-0.57, 6.13, 27.12], [2.64, 6.59, 38.27], [3.31, 8.06, 36.04], [-0.03, 0.63, 33.83], [2.62, 6.53, 31.61], [3.27, 7.95, 29.41], [1.67, 7.79, 27.04], [0.64, 2.14, 38.27], [1.31, 3.61, 36.04], [1.97, 5.08, 33.83], [0.63, 2.09, 31.61], [1.3, 3.55, 29.34], [-0.33, 3.29, 27.23], [-5.11, 12.71, 38.27], [-4.44, 14.18, 36.04], [-3.78, 15.65, 33.83], [-5.13, 12.65, 31.61], [-4.49, 14.11, 29.42], [1.91, 4.97, 27.09], [-7.1, 8.26, 38.27], [-6.44, 9.73, 36.04], [-5.78, 11.2, 33.83], [-7.13, 8.21, 31.62], [-6.44, 9.69, 29.39], [-0.11, 0.57, 27.31]], "relaxed_positions_A": [[-2.0, 9.52, 6.57], [-3.99, 6.87, 6.53], [0.0, 11.25, 7.02], [-2.0, 13.17, 7.0], [-4.0, 11.35, 9.66], [-6.0, 8.73, 9.76], [-2.0, 13.26, 9.77], [-4.0, 6.2, 9.98], [-2.0, 13.21, 12.56], [0.0, 10.61, 12.78], [-4.0, 6.16, 12.78], [-6.0, 8.01, 13.01], [-4.0, 15.01, 15.52], [-2.0, 12.41, 15.74], [-6.0, 7.96, 15.74], [0.0, 9.81, 15.97], [-6.0, 7.91, 18.48], [-4.0, 5.31, 18.71], [0.0, 9.76, 18.71], [-2.0, 11.6, 18.93], [-4.0, 9.72, 21.41], [-6.0, 7.1, 21.7], [-2.0, 11.56, 21.68], [-3.99, 4.5, 21.91], [-2.01, 11.47, 24.47], [-4.01, 8.89, 24.45], [-4.03, 13.34, 24.69], [-2.03, 15.19, 24.9], [-6.0, 9.52, 6.57], [-3.99, 15.77, 6.53], [-4.0, 11.25, 7.02], [-6.0, 13.17, 7.0], [0.0, 2.45, 9.66], [2.0, 8.73, 9.76], [-6.0, 13.26, 9.77], [-4.0, 15.1, 9.98], [-6.0, 13.21, 12.56], [-4.0, 10.61, 12.78], [-4.0, 15.06, 12.78], [2.0, 8.01, 13.01], [0.0, 6.11, 15.52], [-6.0, 12.41, 15.74], [2.0, 7.96, 15.74], [-4.0, 9.81, 15.97], [2.0, 7.91, 18.48], [-4.0, 14.21, 18.71], [-4.0, 9.76, 18.71], [-6.0, 11.6, 18.93], [-0.0, 0.81, 21.41], [1.99, 7.1, 21.73], [-6.0, 11.56, 21.68], [-4.01, 13.4, 21.93], [-6.0, 11.45, 24.44], [-3.99, 17.78, 24.45], [-0.02, 4.38, 24.72], [1.97, 6.32, 25.02], [2.0, 9.52, 6.57], [0.01, 6.87, 6.53], [0.0, 2.35, 7.02], [-2.0, 4.27, 7.0], [0.0, 11.35, 9.66], [-2.0, 8.73, 9.76], [-2.0, 4.36, 9.77], [-0.0, 6.2, 9.98], [-2.0, 4.31, 12.56], [0.0, 1.71, 12.78], [0.0, 6.16, 12.78], [-2.0, 8.01, 13.01], [-4.0, 6.11, 15.52], [-2.0, 3.51, 15.74], [-2.0, 7.96, 15.74], [0.0, 0.91, 15.97], [-2.0, 7.91, 18.48], [0.0, 5.31, 18.71], [0.0, 0.86, 18.71], [-2.0, 2.7, 18.93], [-0.01, 9.71, 21.4], [-2.01, 7.09, 21.72], [-2.01, 2.64, 21.69], [-0.02, 4.49, 21.97], [-2.05, 2.51, 24.48], [-0.07, 8.85, 24.41], [-0.04, 13.29, 24.65], [-2.04, 6.25, 25.07], [-2.86, 14.39, 38.24], [-6.19, 6.96, 36.0], [-5.53, 8.44, 33.79], [-2.87, 14.33, 31.58], [-2.23, 15.75, 29.38], [-3.8, 15.53, 27.08], [-4.86, 9.94, 38.24], [-4.19, 11.41, 36.0], [-3.53, 12.89, 33.79], [-4.87, 9.87, 31.59], [-4.25, 11.3, 29.38], [-5.83, 11.07, 26.89], [-2.61, 11.61, 38.24], [-1.94, 13.08, 36.0], [-1.28, 14.56, 33.79], [-2.62, 11.56, 31.58], [-1.94, 12.98, 29.34], [-3.57, 12.72, 27.22], [-0.36, 13.28, 38.24], [-3.69, 5.85, 36.0], [-3.03, 7.32, 33.79], [-0.37, 13.2, 31.56], [-3.74, 5.74, 29.34], [-1.33, 14.44, 27.05], [-4.61, 7.16, 38.24], [-3.94, 8.63, 36.0], [-3.28, 10.11, 33.79], [-4.62, 7.09, 31.57], [-3.95, 8.51, 29.37], [-5.6, 8.31, 27.19], [-2.36, 8.83, 38.24], [-1.69, 10.3, 36.0], [-1.03, 11.77, 33.79], [-2.37, 8.78, 31.6], [-1.71, 10.24, 29.39], [-3.33, 9.99, 27.22], [-0.11, 10.5, 38.24], [0.56, 11.97, 36.0], [-2.78, 4.54, 33.79], [-0.1, 10.44, 31.54], [0.5, 11.84, 29.23], [-1.12, 11.61, 26.86], [-2.11, 6.05, 38.24], [-1.44, 7.52, 36.0], [-0.78, 8.99, 33.79], [-2.13, 6.0, 31.58], [-1.47, 7.42, 29.4], [-3.07, 7.22, 27.1], [0.14, 7.72, 38.24], [0.8, 9.19, 36.0], [1.47, 10.66, 33.79], [0.14, 7.68, 31.56], [0.87, 9.12, 29.27], [-0.84, 8.88, 27.26], [2.39, 9.39, 38.24], [-0.94, 1.96, 36.0], [-0.28, 3.43, 33.79], [2.38, 9.32, 31.58], [-1.0, 1.89, 29.41], [1.47, 10.57, 26.84], [-1.86, 3.27, 38.24], [-1.19, 4.74, 36.0], [-0.53, 6.21, 33.79], [-1.89, 3.21, 31.56], [-1.23, 4.66, 29.38], [-2.82, 4.4, 27.11], [0.39, 4.94, 38.24], [1.05, 6.41, 36.0], [1.72, 7.88, 33.79], [0.38, 4.89, 31.57], [1.01, 6.32, 29.31], [-0.56, 6.1, 27.07], [2.64, 6.61, 38.24], [3.3, 8.08, 36.0], [-0.03, 0.65, 33.79], [2.62, 6.54, 31.57], [3.29, 7.95, 29.38], [1.7, 7.76, 27.03], [0.64, 2.16, 38.24], [1.3, 3.63, 36.0], [1.97, 5.1, 33.79], [0.63, 2.11, 31.57], [1.29, 3.55, 29.3], [-0.34, 3.27, 27.16], [-5.11, 12.73, 38.24], [-4.44, 14.2, 36.0], [-3.78, 15.67, 33.79], [-5.13, 12.66, 31.56], [-4.49, 14.1, 29.36], [1.91, 4.94, 27.02], [-7.11, 8.28, 38.24], [-6.44, 9.75, 36.0], [-5.78, 11.22, 33.79], [-7.12, 8.22, 31.59], [-6.43, 9.69, 29.37], [-0.07, 0.54, 27.3]], "largest_force_eV_per_A": 0.018}, "run_times": ["structure search with the learned potential PET-MAD and D3 (180 atoms): 250 s on 16 vCPUs (AMD EPYC).", "r²SCAN+rVV10 potentials and edges of a bulk crystal in our DFT code (4 atoms): 11 s on 16 vCPUs (Intel Xeon).", "HSE06 band edges of a bulk crystal in our DFT code (4 atoms): 19 s on 16 vCPUs (AMD EPYC).", "r²SCAN+rVV10 relaxation of a slab in our DFT code, 3 runs (84 to 180 atoms): 54 to 1,117 s each on 16 vCPUs (Intel Xeon).", "r²SCAN+rVV10 single point of a slab in our DFT code (180 atoms): 569 s on 60 vCPUs (Intel Xeon).", "r²SCAN+rVV10 single point of a slab in our DFT code, 2 runs (84 to 96 atoms): 162 to 329 s each on 16 vCPUs (AMD EPYC, Intel Xeon)."]}